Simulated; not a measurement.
{"series": "Wet etching by F⁻, with 3 further water molecules: MF₂ with two M′H₃ groups, one of which leaves", "what_changes": "the elements M and M′", "about": "These values are gathered from the members' own records, and the series may have further members that aren't given here. A pair of members is compared in the methods that have both. The methods disagree on it if two put it in opposite orders, each by more than any stated margin, and it's otherwise too close to tell if one is within that margin. Signs are counted likewise. A percentage is null where the mean size is within the margin. Agreement between methods doesn't show that they're right.", "quantities": [{"quantity": "the free-energy barrier at 25 °C, in kJ/mol, as the largest rise from the separate reactants, their complex or an intermediate", "methods_and_checks": ["Each cluster is a free molecule, whose name gives the bond that breaks after a dash, or as atoms 1 and 2 of its SMILES, and one step's rate isn't a film's etch rate. The functionals' values are def2-TZVPD single points by PySCF 2.15.1, in SMD water unless another continuum is named, on B3LYP-D4's structures, which a learned potential proposed, and with B3LYP-D4's vibrations. Any CCSD(T) is Psi4 1.11's DLPNO, with MP2's correction to the basis limit and ωB97M-V's solvation. The separate reactants are the cluster alone, and the etchant with its waters, each at 1 mol/L but for water, which is pure. Every method's barrier is along the path whose top is the lowest found by ωB97M-V, though it may start from a minimum beside that path, and every method's highest free energy is on that same path, which needn't be the lowest by the other methods. These calculations missed their check against measurements. ωB97M-V's barriers are 13 kJ/mol (17%) off on average for molecules in water, and order 49 of 53 clearly different pairs rightly, but its differences are about as far off as the measured ones are large. Against films' etch rates it's 27 kJ/mol (30%) off for Si, Ge and their compounds, and 44 (54%) too low for metals' oxides. It orders only 24 of 35 clear pairs of films rightly, and wrongly makes nitride faster than silica in dilute HF, and Ge slower than Si in H₂O₂."], "members": [{"member": "Si(SiH₃)F₂–SiH₃", "note": "Associative.", "ωB97M-V": 56.6, "PBE0-D3(BJ)": 59.9, "r²SCAN-D4": 54.7, "LC-ωPBE-D3(BJ)": 74.2, "CCSD(T)": 58.7, "ωB97M-V in C-PCM": 55.6}, {"member": "Si(GeH₃)F₂–GeH₃", "note": "Associative.", "ωB97M-V": 40.0, "PBE0-D3(BJ)": 47.6, "r²SCAN-D4": 43.4, "LC-ωPBE-D3(BJ)": 65.2, "ωB97M-V in C-PCM": 40.6}, {"member": "Ge(SiH₃)F₂–SiH₃", "note": "Associative. Its record lists a doubt.", "ωB97M-V": 131.4, "PBE0-D3(BJ)": 136.6, "r²SCAN-D4": 124.8, "LC-ωPBE-D3(BJ)": 151.4, "ωB97M-V in C-PCM": 121.8}, {"member": "Ge(GeH₃)F₂–GeH₃", "note": "Associative. Its record lists a doubt.", "ωB97M-V": 124.6, "PBE0-D3(BJ)": 132.5, "r²SCAN-D4": 117.2, "LC-ωPBE-D3(BJ)": 148.3, "ωB97M-V in C-PCM": 110.6}], "agreement": {"margin": 4.0, "all methods": {"on_each_member's_sign": {"agree": 4, "disagree": 0}, "on_each_pair's_order": {"agree": 5, "disagree": 0, "too_close_to_tell": 1}}, "PBE0-D3(BJ) against ωB97M-V": {"on_each_member's_sign": {"agree": 4, "disagree": 0}, "on_each_pair's_order": {"agree": 6, "disagree": 0}, "mean_difference": 6.0, "mean_absolute_difference_as_percent_of_the_mean_size": 6.8, "mean_absolute_difference_in_changes_between_members_as_percent_of_their_mean_size": 4.7}, "r²SCAN-D4 against ωB97M-V": {"on_each_member's_sign": {"agree": 4, "disagree": 0}, "on_each_pair's_order": {"agree": 6, "disagree": 0}, "mean_difference": -3.12, "mean_absolute_difference_as_percent_of_the_mean_size": 5.5, "mean_absolute_difference_in_changes_between_members_as_percent_of_their_mean_size": 10.8}, "LC-ωPBE-D3(BJ) against ωB97M-V": {"on_each_member's_sign": {"agree": 4, "disagree": 0}, "on_each_pair's_order": {"agree": 5, "disagree": 0, "too_close_to_tell": 1}, "mean_difference": 21.6, "mean_absolute_difference_as_percent_of_the_mean_size": 24.5, "mean_absolute_difference_in_changes_between_members_as_percent_of_their_mean_size": 7.7}, "ωB97M-V in C-PCM against ωB97M-V": {"on_each_member's_sign": {"agree": 4, "disagree": 0}, "on_each_pair's_order": {"agree": 6, "disagree": 0}, "mean_difference": -6.0, "mean_absolute_difference_as_percent_of_the_mean_size": 7.1, "mean_absolute_difference_in_changes_between_members_as_percent_of_their_mean_size": 15.3}}}, {"quantity": "the path's highest free energy above the separate reactants at 25 °C, in kJ/mol", "methods_and_checks": ["Each cluster is a free molecule, whose name gives the bond that breaks after a dash, or as atoms 1 and 2 of its SMILES, and one step's rate isn't a film's etch rate. The functionals' values are def2-TZVPD single points by PySCF 2.15.1, in SMD water unless another continuum is named, on B3LYP-D4's structures, which a learned potential proposed, and with B3LYP-D4's vibrations. Any CCSD(T) is Psi4 1.11's DLPNO, with MP2's correction to the basis limit and ωB97M-V's solvation. The separate reactants are the cluster alone, and the etchant with its waters, each at 1 mol/L but for water, which is pure. Every method's barrier is along the path whose top is the lowest found by ωB97M-V, though it may start from a minimum beside that path, and every method's highest free energy is on that same path, which needn't be the lowest by the other methods. These calculations missed their check against measurements. ωB97M-V's barriers are 13 kJ/mol (17%) off on average for molecules in water, and order 49 of 53 clearly different pairs rightly, but its differences are about as far off as the measured ones are large. Against films' etch rates it's 27 kJ/mol (30%) off for Si, Ge and their compounds, and 44 (54%) too low for metals' oxides. It orders only 24 of 35 clear pairs of films rightly, and wrongly makes nitride faster than silica in dilute HF, and Ge slower than Si in H₂O₂."], "members": [{"member": "Si(SiH₃)F₂–SiH₃", "ωB97M-V": 46.7, "PBE0-D3(BJ)": 58.1, "r²SCAN-D4": 47.1, "LC-ωPBE-D3(BJ)": 72.6, "CCSD(T)": 56.4, "ωB97M-V in C-PCM": 42.1}, {"member": "Si(GeH₃)F₂–GeH₃", "ωB97M-V": 32.6, "PBE0-D3(BJ)": 47.6, "r²SCAN-D4": 37.1, "LC-ωPBE-D3(BJ)": 65.2, "ωB97M-V in C-PCM": 39.3}, {"member": "Ge(SiH₃)F₂–SiH₃", "ωB97M-V": 131.4, "PBE0-D3(BJ)": 136.6, "r²SCAN-D4": 124.8, "LC-ωPBE-D3(BJ)": 151.4, "ωB97M-V in C-PCM": 121.6}, {"member": "Ge(GeH₃)F₂–GeH₃", "ωB97M-V": 124.6, "PBE0-D3(BJ)": 132.5, "r²SCAN-D4": 117.2, "LC-ωPBE-D3(BJ)": 148.3, "ωB97M-V in C-PCM": 110.6}], "agreement": {"margin": 4.0, "all methods": {"on_each_member's_sign": {"agree": 4, "disagree": 0}, "on_each_pair's_order": {"agree": 4, "disagree": 0, "too_close_to_tell": 2}}, "PBE0-D3(BJ) against ωB97M-V": {"on_each_member's_sign": {"agree": 4, "disagree": 0}, "on_each_pair's_order": {"agree": 6, "disagree": 0}, "mean_difference": 9.87, "mean_absolute_difference_as_percent_of_the_mean_size": 11.8, "mean_absolute_difference_in_changes_between_members_as_percent_of_their_mean_size": 8.8}, "r²SCAN-D4 against ωB97M-V": {"on_each_member's_sign": {"agree": 4, "disagree": 0}, "on_each_pair's_order": {"agree": 6, "disagree": 0}, "mean_difference": -2.28, "mean_absolute_difference_as_percent_of_the_mean_size": 5.6, "mean_absolute_difference_in_changes_between_members_as_percent_of_their_mean_size": 11.4}, "LC-ωPBE-D3(BJ) against ωB97M-V": {"on_each_member's_sign": {"agree": 4, "disagree": 0}, "on_each_pair's_order": {"agree": 5, "disagree": 0, "too_close_to_tell": 1}, "mean_difference": 25.6, "mean_absolute_difference_as_percent_of_the_mean_size": 30.5, "mean_absolute_difference_in_changes_between_members_as_percent_of_their_mean_size": 10.7}, "ωB97M-V in C-PCM against ωB97M-V": {"on_each_member's_sign": {"agree": 4, "disagree": 0}, "on_each_pair's_order": {"agree": 5, "disagree": 0, "too_close_to_tell": 1}, "mean_difference": -5.43, "mean_absolute_difference_as_percent_of_the_mean_size": 10.5, "mean_absolute_difference_in_changes_between_members_as_percent_of_their_mean_size": 18.0}}}]}